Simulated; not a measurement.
{"formula": "La2EuGe2S8", "space_group": "Cc", "property": "Bader charges", "method": {"name": "r²SCAN+rVV10, with Bader's analysis of the density", "program": "our DFT code", "known_error": "In our tests on over 100 crystals, our DFT code's and VASP's mean charges of an element differed by 0.01 e in the median, and by about 0.3 e at most, in perchlorates, where our DFT code's match a calculation with all the electrons."}, "notes": ["A Bader charge is not an oxidation state: in a salt it's usually smaller, and in an alloy it also counts how the atoms share the space.", "Our own script averages the atoms' charges, and gives any maximum of the density on a bond between two like atoms of a non-metal or metalloid to those atoms.", "The remaining notes are on the crystal's structure and ground state.", "r²SCAN can make the volume of a compound of divalent Eu 5% too small.", "r²SCAN puts europium's filled 4f states too high, so the real gap may be much wider than r²SCAN's.", "r²SCAN+rVV10 can choose the wrong magnetic order, or give one to a crystal that really has none."], "caution": "The crystal's structure or ground state is in some doubt; see the notes after the results.", "values": {"mean_charges_e": {"La": 1.98, "Eu": 1.56, "Ge": 1.39, "S": -1.04}, "mean_basin_volumes_Å3": {"La": 21.3, "Eu": 21.0, "Ge": 12.0, "S": 29.0}}, "structure": {"cell": {"a": 15.579, "b": 9.071, "c": 10.372, "beta": 119.22}, "sites": [["La", "4a", 0, 0.0629, 0], ["La", "4a", 0.1571, 0.4059, 0.5036], ["Eu", "4a", 0.335, 0.082, 0.0092], ["Ge", "4a", 0.0896, 0.2566, 0.7736], ["Ge", "4a", 0.4101, 0.255, 0.7343], ["S", "4a", 0.0604, 0.153, 0.3129], ["S", "4a", 0.0856, 0.4869, 0.7011], ["S", "4a", 0.1686, 0.1206, 0.6873], ["S", "4a", 0.1672, 0.2528, 0.0195], ["S", "4a", 0.3299, 0.2562, 0.4882], ["S", "4a", 0.3282, 0.4001, 0.8071], ["S", "4a", 0.4265, 0.0335, 0.8267], ["S", "4a", 0.4411, 0.3349, 0.1888]], "relaxed_in": "r²SCAN+rVV10", "starting_structure": "a guess, made by putting other elements into another crystal's structure, and relaxing or resizing it with learned potentials"}, "ground_state": {"method": "r²SCAN+rVV10", "program": "our DFT code", "energy_above_hull_meV_per_atom": 0, "magnetic_order": "ferromagnetic", "kind_of_order_is_decided_in_this_method": false}, "notes_on_the_results": {"notes": ["The remaining notes are on the crystal's structure and ground state.", "The magnetic order is undecided, since the lowest states are too close to rank with confidence."]}, "run_times": {"this_property": ["Our DFT code, r²SCAN+rVV10 single point with Bader charges (26 atoms, 4×4×4 k-mesh, spin-polarised): 7.1 min on 16 vCPUs (Intel Xeon)."]}}